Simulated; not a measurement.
{"material": "amorphous Ge₂₇Si₁₇As₁₃Te₄₃", "family": "chalcogenide glasses", "design": {"Ge": 27, "As": 13, "Sb": 0, "Si": 17, "Ga": 0, "chalcogens": {"Te": 100}}, "nominal_atomic_percent": {"Ge": 27, "Si": 17, "As": 13, "Te": 43.0}, "method": "One small cell of this glass, which a learned potential quenched from the melt. r²SCAN-D3 in the DFT code relaxed the atoms without spin, in a cell whose volume the potential had set, and HSE06 was run on the result. A gap lies between a cell's highest filled and lowest empty levels at Γ. The gap without tail states leaves about four orbitals per hundred atoms out of each band. The formation energy is from the elements' crystals, with no correction. The quench is many orders of magnitude faster than any real melt's, and the glass has no hydrogen or pores, so a deposited film may be denser or lighter. This composition may crystallise or unmix when it is really melted. In tests r²SCAN-D3 lowered the potential's resting cells by 20 to 75 meV/atom, so the potential's structures are approximate.", "check_against_measurements": "None of these values has been checked against measurements.", "atoms_in_the_cell": {"As": 10, "Ge": 21, "Si": 13, "Te": 33}, "shows_crystalline_order": false, "formation_energy_ev_per_atom": 0.052, "r2scan_gap_ev": 0.687, "r2scan_gap_without_tail_states_ev": 1.11, "hse06_gap_ev": 0.999, "hse06_gap_without_tail_states_ev": 1.432, "relaxation": {"converged": true, "steps": 32, "energy_change_ev": -2.457, "largest_force_left_ev_per_angstrom": 0.041}, "structure_from_the_learned_potential": {"cubic_cell_side_angstrom": 13.361, "positions_angstrom": {"As": [[13.344, 5.315, 0.995], [10.232, 2.636, 12.257], [6.265, 2.503, 2.603], [5.034, 10.669, 3.716], [4.208, 9.701, 8.09], [6.766, 0.686, 13.255], [12.276, 13.055, 0.947], [6.983, 4.846, 13.096], [12.218, 3.448, 2.181], [11.594, 0.559, 3.184]], "Ge": [[6.883, 6.173, 10.82], [6.805, 2.877, 11.598], [1.121, 8.453, 3.565], [0.713, 9.523, 5.804], [1.774, 9.128, 8.028], [6.928, 8.594, 7.627], [4.011, 12.598, 4.883], [0.258, 12.776, 8.088], [3.576, 5.858, 11.54], [3.534, 8.783, 3.311], [4.456, 10.246, 10.524], [8.488, 3.343, 5.674], [0.281, 11.966, 5.712], [10.511, 11.785, 10.68], [1.516, 6.658, 8.487], [5.642, 3.656, 8.326], [8.389, 10.909, 9.68], [1.288, 6.004, 2.982], [10.233, 12.388, 13.048], [4.697, 7.508, 1.552], [5.629, 1.18, 4.709]], "Si": [[9.354, 0.974, 2.59], [8.466, 2.985, 3.312], [5.144, 4.273, 3.673], [13.038, 2.15, 10.006], [0.829, 10.829, 9.513], [6.231, 6.219, 4.392], [6.975, 12.03, 1.179], [9.986, 4.348, 2.171], [9.05, 1.011, 0.251], [12.146, 2.026, 0.244], [11.806, 7.051, 1.44], [9.364, 4.673, 13.291], [11.809, 5.223, 5.59]], "Te": [[4.647, 6.262, 9.025], [7.22, 1.372, 6.849], [11.542, 8.983, 6.256], [2.36, 11.541, 11.399], [8.144, 4.048, 9.545], [4.494, 2.508, 10.491], [10.35, 6.961, 12.7], [0.908, 2.186, 12.231], [8.042, 10.982, 7.117], [6.347, 12.085, 10.839], [12.898, 9.322, 1.671], [10.986, 2.916, 6.189], [7.154, 7.497, 2.437], [8.473, 8.2, 9.862], [7.878, 5.869, 6.265], [11.214, 11.841, 4.791], [3.726, 12.215, 7.494], [1.464, 1.747, 8.289], [8.738, 10.363, 0.426], [4.19, 7.322, 5.425], [10.455, 6.483, 3.622], [11.277, 0.365, 9.043], [4.517, 11.456, 1.287], [4.911, 8.191, 12.348], [0.854, 4.648, 5.141], [1.68, 13.281, 3.96], [7.846, 12.503, 3.545], [1.211, 7.044, 11.062], [11.851, 6.601, 7.772], [11.872, 4.316, 9.962], [3.589, 5.065, 1.771], [12.158, 9.77, 10.612], [3.898, 3.152, 5.552]]}}, "structure_relaxed_by_dft": {"cubic_cell_side_angstrom": 13.361, "positions_angstrom": {"As": [[0.155, 5.283, 1.02], [9.986, 2.623, 12.306], [6.294, 2.764, 2.76], [4.898, 10.549, 4.817], [4.166, 9.978, 7.265], [6.662, 0.866, 0.518], [12.274, 13.029, 0.754], [6.998, 4.887, 12.933], [12.339, 3.34, 2.098], [11.673, 0.506, 3.021]], "Ge": [[7.496, 5.235, 10.345], [6.29, 2.622, 12.175], [1.198, 8.401, 3.58], [0.569, 9.548, 5.698], [1.834, 9.137, 7.78], [7.421, 8.635, 7.344], [3.986, 12.839, 4.908], [0.91, 12.804, 7.779], [3.556, 5.849, 11.746], [3.605, 8.84, 3.668], [4.646, 9.943, 10.295], [8.593, 3.332, 5.801], [0.375, 12.012, 5.464], [10.516, 12.01, 10.452], [1.577, 6.608, 8.333], [4.543, 2.989, 9.162], [8.307, 11.063, 9.65], [1.422, 5.946, 3.053], [10.183, 12.552, 12.876], [5.033, 8.559, 1.633], [5.593, 1.455, 4.809]], "Si": [[9.369, 0.861, 2.68], [8.566, 2.903, 3.458], [5.281, 4.607, 3.852], [12.434, 2.267, 9.572], [0.998, 10.884, 9.313], [6.386, 6.484, 4.629], [7.065, 11.896, 0.862], [10.092, 4.247, 2.279], [8.964, 1.056, 0.402], [11.989, 1.998, 0.101], [11.974, 6.989, 1.41], [9.294, 4.621, 0.096], [12.009, 5.23, 5.577]], "Te": [[4.919, 5.768, 9.371], [7.519, 1.076, 6.571], [11.426, 9.088, 6.078], [2.551, 11.315, 11.213], [7.246, 2.466, 9.764], [3.766, 2.624, 11.772], [10.296, 6.912, 12.895], [0.379, 1.853, 11.669], [7.875, 11.226, 7.012], [6.168, 12.087, 10.701], [13.112, 9.23, 1.541], [11.164, 2.897, 5.904], [7.351, 8.001, 2.88], [8.312, 8.436, 9.77], [7.959, 5.913, 6.548], [11.193, 12.122, 4.886], [3.683, 12.717, 7.571], [1.127, 2.052, 8.072], [8.875, 10.325, 13.335], [4.212, 7.258, 5.76], [10.588, 6.436, 3.622], [11.115, 0.304, 8.532], [4.704, 11.19, 1.325], [5.211, 8.184, 12.353], [1.024, 4.495, 5.139], [1.72, 0.104, 3.788], [7.812, 12.333, 3.327], [1.162, 6.776, 10.928], [11.972, 6.708, 7.739], [11.198, 4.409, 9.584], [3.702, 5.226, 1.973], [12.246, 10.04, 10.431], [4.278, 3.536, 5.899]]}}, "run_times": ["a learned potential's quench at 0.5 K/ps in LAMMPS, 4 melts to a run, 4 runs (400 atoms): 4,410 to 7,422 s each on 4 vCPUs (AMD EPYC, Intel Xeon).", "a learned potential's quench of 6 small cells in LAMMPS (81 atoms): 242 s on 4 vCPUs (AMD EPYC).", "r²SCAN-D3 relaxation, 6 runs (77 to 81 atoms): 71 to 289 s each on 16 vCPUs (AMD EPYC, Intel Xeon).", "r²SCAN-D3 single point, 6 runs (77 to 81 atoms): 9 to 25 s each on 16 vCPUs (AMD EPYC, Intel Xeon).", "HSE06 single point, 6 runs (77 to 81 atoms): 24 to 39 s each on 16 vCPUs (AMD EPYC, Intel Xeon)."]}